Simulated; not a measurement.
{"formula": "Cs3PaS8", "space_group": "I-42m", "property": "effective masses", "method": {"name": "r²SCAN+rVV10 without spin–orbit coupling or phonons, as the bare bands' conductivity masses, averaged over each edge's carriers at 300 K", "program": "The DFT code and BoltzTraP2 26.3.1"}, "notes": ["A carrier's mass is the harmonic mean over directions.", "The distance to the next band is the least at one k-point, among the states within 0.1 eV of the edge.", "In reality an actinide's 5f bands are much changed by spin–orbit coupling and by correlation, which are left out, so the figures for any edge that is made of them are only a rough guide.", "Coordinates of k are in the reciprocal axes of the conventional cell.", "The remaining notes are on the crystal's structure and ground state.", "Few compounds of Pa have been made, so a missing competing phase is likelier than usual.", "The gap in r²SCAN+rVV10 is typically 20 to 30% too narrow, by our tests.", "With spin–orbit coupling a gap in r²SCAN+rVV10 is usually too narrow, so it needn't be nearer the real one than the gap without."], "caution": "Some of these results are doubtful; see the notes after them.", "values": {"electron_mass_mₑ": 13, "electron_masses_by_direction_mₑ": {"in the ab plane": 11, "along c": 20}, "electron_density_of_states_mass_mₑ": 14, "effective_density_of_conduction_states_at_300_K_per_cm3": 1.4e+21, "conduction_bottom_at": "Γ", "distance_to_the_next_conduction_band_eV": 0.0, "hole_mass_mₑ": 2.0, "hole_masses_by_direction_mₑ": {"in the ab plane": 1.6, "along c": 3.3}, "hole_density_of_states_mass_mₑ": 2.9, "effective_density_of_valence_states_at_300_K_per_cm3": 1.3e+20, "valence_top_at": "zone-boundary point k = (0.5, 0.5, 0)", "distance_to_the_next_valence_band_eV": 0.22}, "structure": {"cell": {"a": 8.846, "c": 9.708}, "sites": [["Cs", "2a", 0, 0, 0], ["Cs", "4d", 0, 0.5, 0.25], ["Pa", "2b", 0, 0, 0.5], ["S", "8i", 0.1393, 0.1393, 0.2899], ["S", "8i", 0.2171, 0.2171, 0.4802]], "relaxed_in": "r²SCAN+rVV10", "starting_structure": "a guess, made by putting other elements into another crystal's structure, and relaxing or resizing it with learned potentials"}, "ground_state": {"method": "r²SCAN+rVV10", "program": "dft", "energy_above_hull_meV_per_atom": 0, "magnetic_order": "none"}, "notes_on_the_results": {"notes": ["With spin–orbit coupling the conduction bottom is at a point near k = (0.5, 0, 0.33), so the electrons' masses may differ from these."], "on_the_method": {"known_error": "We have no test on bands as narrow as its electrons', whose masses depend strongly on the functional, and whose real carriers often hop as small polarons."}}, "run_times": {"this_property": ["r²SCAN+rVV10 single point with band energies (12 atoms, 3×3×3 k-mesh, bands at 27 k-points): 14 s on 4 vCPUs (Intel Xeon).", "r²SCAN+rVV10 single point with band energies, 4 runs (12 atoms, 3×3×3 k-mesh): from 7 s (bands at 42 k-points) to 28 s (bands at 320 k-points) on 16 vCPUs, summing to 72 s.", "BoltzTraP2, band interpolation and Boltzmann transport (12 atoms, 10 bands, 184 irreducible k-points): 6 s on 4 vCPUs (AMD EPYC).", "Together these used 21 vCPU-minutes."]}}